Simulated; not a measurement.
{"series": "P in place of W at the dislocations of W", "what_changes": "the dislocation", "about": "These values are gathered from the members' own records, and the series may have further members that aren't given here. A pair of members is compared in the methods that have both. The methods disagree on it if two put it in opposite orders, each by more than any stated margin, and it's otherwise too close to tell if one is within that margin. Signs are counted likewise. A percentage is null where the mean size is within the margin. Agreement between methods doesn't show that they're right.", "quantities": [{"quantity": "the binding energy at the best place found, in eV (positive for attraction)", "methods_and_checks": ["Plane-wave PAW DFT, on periodic arrays of dislocations 1 to 4 nm apart. PBEsol relaxed the structures, or RPBE those of Fe, Co and Ni, and the other methods are single points. This kind of calculation narrowly missed its check against measurements. r²SCAN gave 9 of 13 bindings within a factor of 1.5 (median error 18%), while H in Al, N in Fe, O in Ta and Ag in Al were 36 to 70% too weak. Differences between like cases had 13 of 16 signs right, but a median error of 53%, where 50% was allowed. That covers only the hosts Al, Fe, Ni, Cu, Ag, Ta and W."], "members": [{"member": "1/2⟨111⟩ 71° mixed dislocation", "PBEsol": 1.98, "r²SCAN": 2.2, "RPBE": 1.94}, {"member": "1/2⟨111⟩ edge dislocation", "PBEsol": 1.96, "r²SCAN": 2.22, "RPBE": 1.94}, {"member": "1/2⟨111⟩ screw dislocation", "PBEsol": 1.15, "r²SCAN": 1.33, "RPBE": 1.17}, {"member": "⟨100⟩ edge dislocation", "PBEsol": 3.18, "r²SCAN": 3.46, "RPBE": 3.11}], "agreement": {"margin": 0.03, "all methods": {"on_each_member's_sign": {"agree": 4, "disagree": 0}, "on_each_pair's_order": {"agree": 5, "disagree": 0, "too_close_to_tell": 1}}, "r²SCAN against PBEsol": {"on_each_member's_sign": {"agree": 4, "disagree": 0}, "on_each_pair's_order": {"agree": 5, "disagree": 0, "too_close_to_tell": 1}, "mean_difference": 0.235, "mean_absolute_difference_as_percent_of_the_mean_size": 11.4, "mean_absolute_difference_in_changes_between_members_as_percent_of_their_mean_size": 5.6}, "RPBE against PBEsol": {"on_each_member's_sign": {"agree": 4, "disagree": 0}, "on_each_pair's_order": {"agree": 5, "disagree": 0, "too_close_to_tell": 1}, "mean_difference": -0.0275, "mean_absolute_difference_as_percent_of_the_mean_size": 1.8, "mean_absolute_difference_in_changes_between_members_as_percent_of_their_mean_size": 4.7}}}]}